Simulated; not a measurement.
{"material": "P4/nmm SrHBr(001) on P4/nmm NaMgAs(001)", "family": "junctions of semiconductors and insulators", "design": {"substrate": "NaMgAs", "film": "SrHBr", "fit": 1}, "method": "One abrupt interface between two stoichiometric slabs in vacuum, at 0 K, with the film strained to the substrate. Indices are on the axes of each space group's standard setting. Each crystal was relaxed beforehand in r²SCAN+rVV10 in VASP. The learned potential PET-MAD ranked its faces and endings, and with D3 chose the arrangement, and but for magnetic metals and some other magnets set the film's thinning and inner displacements and each slab's far face, which DFT holds as they are. r²SCAN+rVV10 in our DFT code (PAW, 480 eV, dipole correction) relaxed up to 6 Å on each side of the interface, and the same atoms of each slab alone, for up to three pairs of endings. The values are those of the pair with the highest work of separation less the cost of its two cuts, which is the potential's less what the bare slabs gain in DFT. Band edges are those of the unstrained bulk crystals in HSE06, plus any spin–orbit shift from r²SCAN in VASP, lined up by the atoms' potentials in each slab's middle, and followed to the interface along any field there.", "check_against_measurements": {"summary": "The valence offsets were compared with published measurements on 103 pairs, whatever face was measured, and the conduction offsets on 40, many of them derived from measured gaps. They were 0.91 and 0.93 eV off (root mean square). Half of the valence offsets were within 0.38 eV, but 19 missed by over 1 eV, and the worst by 3.9 eV. Sorted afterwards, those with a face that is said to be made neutral by a partly filled plane, or with a warning of a field, did no better than predicting no change, and those with a gap of over 6 eV were about 1.2 eV off. The work and the dipole are unchecked. About a fifth of the library was added after this comparison: most of its magnets, ordered alloys and semimetals, every crystal of over 24 atoms, and those with Pr, Nd or a noble gas.", "properties": {"valence offset": {"bar": "missed, with a mean error in a change of 0.92 eV, against a bar of 0.35 and 1.76 for predicting no change", "least_change_taken_as_resolved": "0.95 eV"}, "conduction offset": {"bar": "missed, with a mean error in a change of 0.70 eV, against a bar of 0.35 and 1.42 for predicting no change", "least_change_taken_as_resolved": "0.95 eV"}}}, "warnings": ["Nothing tests how far the two crystals would react in time, or whether this interface could be grown. Other faces, endings or oxygen contents can give very different values."], "substrate": {"formula": "NaMgAs", "space_group": "P4/nmm", "lattice_lengths_A": [4.365, 4.365, 7.084], "face": "(001)", "cells_in_the_ending": 1, "outer_planes_before_relaxing": "Na, As at 1.0 Å, Mg₂ at 2.6 Å", "on_the_relaxed_bare_face": "each element's outermost atom lies at a depth of 0.0 Å for Na, 0.9 Å for As and 2.5 Å for Mg", "hse06_gap_eV": 1.76, "r2scan_rvv10_gap_without_spin_orbit_coupling_eV": 1.73, "spin_orbit_coupling_included": true, "bare_ionisation_energy_eV": 3.2, "bare_electron_affinity_eV": 1.44}, "film": {"formula": "SrHBr", "space_group": "P4/nmm", "lattice_lengths_A": [4.213, 4.213, 7.243], "face": "(001)", "cells_in_the_ending": 1, "outer_planes_before_relaxing": "Br, Sr at 1.2 Å, H₂ at 2.5 Å", "on_the_relaxed_bare_face": "each element's outermost atom lies at a depth of 0.0 Å for Br, 1.2 Å for Sr and 2.5 Å for H", "note": "The lattice lengths are the unstrained crystal's, and the bare levels the strained film's.", "hse06_gap_eV": 4.78, "r2scan_rvv10_gap_without_spin_orbit_coupling_eV": 4.16, "spin_orbit_coupling_included": true, "bare_ionisation_energy_eV": 6.89, "bare_electron_affinity_eV": 2.11}, "fit": "1 cell of SrHBr(001) on 1 of NaMgAs(001), with [010] along [100], in 19.1 Å² and 36 atoms; the film is strained by +3.6% and +3.6% in the plane and −4.0% along its normal", "values": {"valence_offset_eV": -2.88, "conduction_offset_eV": 0.14, "work_of_separation_J_per_m2": 0.35, "shortest_distance_across_A": 2.77, "interface_dipole_eV": 0.81, "alignment": "between types I and II, as the two conduction edges are nearly level"}, "standard_errors": {}, "definitions": {"valence_offset_eV": "The film's valence edge less the substrate's.", "conduction_offset_eV": "The film's conduction edge less the substrate's.", "work_of_separation_J_per_m2": "The energy to part the interface into two relaxed slabs, with the film still strained.", "shortest_distance_across_A": "The shortest distance between an atom of the substrate and one of the film.", "interface_dipole_eV": "How far joining raises the film's levels against the substrate's, from where a common vacuum level puts them."}, "search": ["the learned potential PET-MAD, with D3's dispersion, relaxed 32 placings, and has a work of separation of 0.38 J/m² for this one", "NaMgAs ends, before relaxing and in one cell of its face, in Na, As at 1.0 Å, Mg₂ at 2.6 Å", "SrHBr ends, before relaxing and in one cell of its face, in Br, Sr at 1.2 Å, H₂ at 2.5 Å"], "other_endings": [], "bonding": "shortest distance across 2.77 Å (Br–Na, the film's atom first); contacts within 1.17 times their covalent radii and 0.7 Å of both atoms' shortest: Br–Na 5.2 per nm² at 2.77 Å", "structure": {"cell_A": [[4.365, 0.0, 0.0], [0.0, 4.365, 0.0], [0.0, 0.0, 53.76]], "symbols": "Na As Mg Mg As Na Na As Mg Mg As Na Na As Mg Mg As Na Br Sr H H Sr Br Br Sr H H Sr Br Br Sr H H Sr Br", "substrate_atoms": 18, "positions_from_the_learned_potential_A": [[4.36, 2.19, 6.69], [2.17, 0.0, 7.61], [4.35, 4.36, 9.17], [2.17, 2.18, 9.17], [4.36, 2.18, 10.7], [2.18, 0.0, 11.71], [0.0, 2.18, 13.62], [2.18, 0.0, 14.66], [0.0, 0.0, 16.21], [2.18, 2.18, 16.21], [0.0, 2.18, 17.75], [2.18, 0.0, 18.79], [0.0, 2.18, 20.7], [2.19, 4.36, 21.71], [0.0, 4.36, 23.24], [2.19, 2.18, 23.24], [0.01, 2.18, 24.81], [2.18, 4.36, 25.61], [4.33, 2.16, 47.07], [2.15, 4.35, 45.87], [4.33, 4.35, 44.6], [2.15, 2.16, 44.6], [4.33, 2.16, 43.33], [2.16, 4.34, 42.21], [4.34, 2.16, 40.07], [2.16, 4.34, 38.96], [4.34, 4.34, 37.67], [2.16, 2.16, 37.66], [4.34, 2.16, 36.37], [2.16, 4.34, 35.26], [4.34, 2.16, 33.12], [2.16, 4.35, 32.03], [4.34, 4.35, 30.74], [2.16, 2.17, 30.74], [4.35, 2.17, 29.47], [2.16, 4.35, 28.4]], "relaxed_positions_A": [[4.36, 2.19, 6.69], [2.17, 0.0, 7.61], [4.35, 4.36, 9.17], [2.17, 2.18, 9.17], [4.36, 2.18, 10.7], [2.18, 0.0, 11.71], [0.0, 2.18, 13.62], [2.18, 0.0, 14.66], [0.0, 0.0, 16.21], [2.18, 2.18, 16.21], [0.0, 2.18, 17.75], [2.18, 0.0, 18.79], [0.0, 2.18, 20.7], [2.18, 4.36, 21.73], [0.0, 4.36, 23.27], [2.18, 2.18, 23.27], [0.0, 2.18, 24.85], [2.18, 4.36, 25.67], [4.34, 2.17, 47.1], [2.16, 4.35, 45.9], [4.34, 4.35, 44.63], [2.16, 2.17, 44.63], [4.34, 2.17, 43.36], [2.16, 4.35, 42.24], [4.34, 2.16, 40.1], [2.16, 4.35, 38.99], [4.34, 4.35, 37.7], [2.16, 2.16, 37.69], [4.34, 2.16, 36.4], [2.16, 4.35, 35.29], [4.34, 2.16, 33.15], [2.16, 4.35, 32.03], [4.34, 4.35, 30.76], [2.16, 2.17, 30.76], [4.34, 2.17, 29.46], [2.16, 4.35, 28.44]], "largest_force_eV_per_A": 0.062}, "notes_on_the_results": {"warnings": ["In the slab of SrHBr, the elements' potentials have shifted from the bulk's by amounts that differ by 0.26 eV, and their mean places its edges."]}, "run_times": ["structure search with the learned potential PET-MAD and D3 (36 atoms): 79 s on 16 vCPUs (AMD EPYC).", "r²SCAN+rVV10 potentials and edges of a bulk crystal in our DFT code, 2 runs (6 atoms): 4 s each on 16 vCPUs (AMD EPYC).", "HSE06 band edges of a bulk crystal in our DFT code, 2 runs (6 atoms): 7 to 12 s each on 16 vCPUs (AMD EPYC).", "r²SCAN+rVV10 relaxation of a slab in our DFT code, 3 runs (18 to 36 atoms): 13 to 35 s each on 16 vCPUs (AMD EPYC, Intel Xeon).", "r²SCAN+rVV10 single point of a slab in our DFT code, 3 runs (18 to 36 atoms): 7 to 28 s each on 16 vCPUs (AMD EPYC, Intel Xeon)."]}